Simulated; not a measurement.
{"material": "P4₂/nmc ZrO₂(101) on P3₂21 CaIr₂P₂(10-10)", "family": "junctions of semiconductors and insulators", "design": {"substrate": "CaIr2P2", "film": "ZrO2 P4_2/nmc", "fit": 1}, "method": "One abrupt interface between two stoichiometric slabs in vacuum, at 0 K, with the film strained to the substrate. Indices are on the axes of each space group's standard setting. Each crystal was relaxed beforehand in r²SCAN+rVV10 in VASP. The learned potential PET-MAD ranked its faces and endings, and with D3 chose the arrangement, and but for magnetic metals and some other magnets set the film's thinning and inner displacements and each slab's far face, which DFT holds as they are. r²SCAN+rVV10 in our DFT code (PAW, 480 eV, dipole correction) relaxed up to 6 Å on each side of the interface, and the same atoms of each slab alone, for up to three pairs of endings. The values are those of the pair with the highest work of separation less the cost of its two cuts, which is the potential's less what the bare slabs gain in DFT. Band edges are those of the unstrained bulk crystals in HSE06, plus any spin–orbit shift from r²SCAN in VASP, lined up by the atoms' potentials in each slab's middle, and followed to the interface along any field there.", "check_against_measurements": {"summary": "The valence offsets were compared with published measurements on 103 pairs, whatever face was measured, and the conduction offsets on 40, many of them derived from measured gaps. They were 0.91 and 0.93 eV off (root mean square). Half of the valence offsets were within 0.38 eV, but 19 missed by over 1 eV, and the worst by 3.9 eV. Sorted afterwards, those with a face that is said to be made neutral by a partly filled plane, or with a warning of a field, did no better than predicting no change, and those with a gap of over 6 eV were about 1.2 eV off. The work and the dipole are unchecked. About a fifth of the library was added after this comparison: most of its magnets, ordered alloys and semimetals, every crystal of over 24 atoms, and those with Pr, Nd or a noble gas.", "properties": {"valence offset": {"bar": "missed, with a mean error in a change of 0.92 eV, against a bar of 0.35 and 1.76 for predicting no change", "least_change_taken_as_resolved": "0.95 eV"}, "conduction offset": {"bar": "missed, with a mean error in a change of 0.70 eV, against a bar of 0.35 and 1.42 for predicting no change", "least_change_taken_as_resolved": "0.95 eV"}}}, "warnings": ["Nothing tests how far the two crystals would react in time, or whether this interface could be grown. Other faces, endings or oxygen contents can give very different values."], "caution": "Some of these results are doubtful; see the notes after them.", "substrate": {"formula": "CaIr2P2", "space_group": "P3_221", "lattice_lengths_A": [6.59, 6.59, 7.04], "face": "(10-10)", "cells_in_the_ending": 1, "outer_planes_before_relaxing": "Ir, Ca at 0.7 Å, P at 1.0 Å, P at 1.7 Å (the cut goes through a plane of Ir₂, and leaves it partly filled, with Ir)", "on_the_relaxed_bare_face": "each element's outermost atom lies at a depth of 0.0 Å for Ir, 0.7 Å for Ca and 0.8 Å for P", "hse06_gap_eV": 0.67, "r2scan_rvv10_gap_without_spin_orbit_coupling_eV": 0.55, "spin_orbit_coupling_included": true, "bare_ionisation_energy_eV": 3.65, "bare_electron_affinity_eV": 2.97}, "film": {"formula": "ZrO2", "space_group": "P4_2/nmc", "lattice_lengths_A": [3.596, 3.596, 5.201], "face": "(101)", "cells_in_the_ending": 1, "outer_planes_before_relaxing": "O₂, Zr₂ at 0.9 Å, O₂ at 1.6 Å, O₂ at 3.1 Å", "on_the_relaxed_bare_face": "each element's outermost atom lies at a depth of 0.0 Å for O and 0.7 Å for Zr", "note": "The lattice lengths are the unstrained crystal's, and the bare levels the strained film's.", "hse06_gap_eV": 5.69, "r2scan_rvv10_gap_without_spin_orbit_coupling_eV": 4.58, "spin_orbit_coupling_included": true, "bare_ionisation_energy_eV": 8.4, "bare_electron_affinity_eV": 2.71}, "fit": "2 cells of ZrO₂(101) on 1 of CaIr₂P₂(10-10), with [10-1] along [1-210], in 46.4 Å² and 144 atoms; the film is strained by +4.2% and −2.1% in the plane and −0.7% along its normal", "values": {"valence_offset_eV": -4.42, "conduction_offset_eV": 0.6, "work_of_separation_J_per_m2": 1.13, "shortest_distance_across_A": 2.08, "interface_dipole_eV": 0.34, "alignment": "straddling (type I), with the lower conduction edge in CaIr₂P₂ and the higher valence edge in CaIr₂P₂"}, "standard_errors": {}, "definitions": {"valence_offset_eV": "The film's valence edge less the substrate's.", "conduction_offset_eV": "The film's conduction edge less the substrate's.", "work_of_separation_J_per_m2": "The energy to part the interface into two relaxed slabs, with the film still strained.", "shortest_distance_across_A": "The shortest distance between an atom of the substrate and one of the film.", "interface_dipole_eV": "How far joining raises the film's levels against the substrate's, from where a common vacuum level puts them."}, "search": ["the learned potential PET-MAD, with D3's dispersion, relaxed 32 placings, and has a work of separation of 1.40 J/m² for this one", "CaIr₂P₂ ends, before relaxing and in one cell of its face, in Ir, Ca at 0.7 Å, P at 1.0 Å, P at 1.7 Å (the cut goes through a plane of Ir₂, and leaves it partly filled, with Ir)", "ZrO₂ ends, before relaxing and in one cell of its face, in O₂, Zr₂ at 0.9 Å, O₂ at 1.6 Å, O₂ at 3.1 Å"], "other_endings": [], "bonding": "shortest distance across 2.08 Å (O–Ir, the film's atom first); contacts within 1.17 times their covalent radii and 0.7 Å of both atoms' shortest: O–Ir 2.2 per nm² at 2.08 Å, O–Ca 2.2 per nm² at 2.26 Å", "structure": {"cell_A": [[6.59, 0.0, 0.0], [0.0, 7.04, 0.0], [0.0, 0.0, 57.6]], "symbols": "Ir Ca P P Ir P Ca Ir Ir P Ir P P Ca Ir Ir Ca P P Ir P Ca Ir Ir P Ir P P Ca Ir Ir Ca P P Ir P Ca Ir Ir P Ir P P Ca Ir Ir Ca P P Ir P Ca Ir Ir P Ir P P Ca Ir O O Zr Zr O O O O Zr Zr O O O O Zr Zr O O O O Zr Zr O O O O Zr Zr O O O O Zr Zr O O O O Zr Zr O O O O Zr Zr O O O O Zr Zr O O O O Zr Zr O O O O Zr Zr O O O O Zr Zr O O O O Zr Zr O O O O Zr Zr O O", "substrate_atoms": 60, "positions_from_the_learned_potential_A": [[1.98, 5.87, 7.02], [4.63, 6.99, 7.68], [3.18, 4.25, 7.84], [1.87, 0.38, 8.48], [2.93, 2.34, 9.08], [5.25, 2.69, 8.98], [0.81, 4.68, 9.65], [4.32, 4.68, 9.87], [0.17, 1.18, 9.81], [5.24, 6.74, 10.47], [2.91, 7.04, 10.62], [1.85, 2.03, 11.11], [2.93, 4.99, 11.73], [4.68, 2.37, 11.96], [4.89, 5.87, 12.56], [1.6, 3.52, 12.74], [1.3, 0.0, 13.24], [6.23, 4.39, 13.56], [5.09, 0.3, 14.22], [6.14, 2.35, 14.72], [1.86, 2.65, 14.84], [3.98, 4.69, 15.5], [0.9, 4.69, 15.5], [3.4, 1.17, 15.5], [1.86, 6.74, 16.16], [6.14, 0.0, 16.28], [5.09, 2.05, 16.78], [6.23, 5.0, 17.44], [1.3, 2.35, 17.76], [1.6, 5.87, 18.27], [4.89, 3.52, 18.44], [4.6, 0.0, 18.95], [2.93, 4.39, 19.27], [1.8, 0.3, 19.93], [2.85, 2.35, 20.43], [5.15, 2.65, 20.55], [0.69, 4.69, 21.21], [4.19, 4.69, 21.21], [0.1, 1.17, 21.21], [5.15, 6.74, 21.87], [2.85, 0.0, 21.98], [1.8, 2.05, 22.49], [2.93, 5.0, 23.15], [4.6, 2.35, 23.47], [4.89, 5.87, 23.97], [1.6, 3.53, 24.14], [1.37, 7.03, 24.75], [6.22, 4.39, 24.96], [5.11, 0.3, 25.62], [6.17, 2.33, 26.07], [1.9, 2.63, 26.24], [4.04, 4.71, 26.92], [0.97, 4.7, 26.84], [3.42, 1.15, 26.92], [1.89, 6.69, 27.76], [6.16, 7.04, 27.66], [5.14, 2.02, 28.2], [6.39, 5.06, 28.83], [1.32, 2.37, 29.08], [4.94, 3.61, 29.66], [3.55, 2.46, 50.58], [6.28, 0.7, 50.51], [2.48, 0.7, 49.63], [5.5, 2.46, 49.83], [1.41, 2.46, 49.19], [4.28, 0.7, 48.78], [5.84, 2.46, 47.74], [2.07, 0.7, 47.46], [4.61, 0.7, 46.75], [1.14, 2.46, 46.93], [3.69, 2.46, 46.25], [6.51, 0.7, 45.94], [1.5, 2.46, 44.83], [4.28, 0.71, 44.5], [0.19, 0.7, 43.88], [3.38, 2.46, 43.96], [5.87, 2.46, 43.35], [2.06, 0.71, 43.01], [3.63, 2.46, 41.89], [6.41, 0.71, 41.57], [2.32, 0.7, 40.94], [5.51, 2.46, 41.03], [1.41, 2.46, 40.41], [4.19, 0.71, 40.08], [5.76, 2.46, 38.96], [1.95, 0.71, 38.63], [4.45, 0.7, 38.01], [1.05, 2.46, 38.09], [3.54, 2.46, 37.48], [6.32, 0.71, 37.14], [1.31, 2.46, 36.01], [4.19, 0.68, 35.66], [0.06, 0.71, 35.08], [3.23, 2.45, 35.21], [5.73, 2.46, 34.49], [1.98, 0.71, 34.26], [3.52, 2.5, 33.14], [6.49, 0.77, 32.68], [2.34, 0.66, 32.21], [5.34, 2.4, 32.26], [1.69, 2.42, 31.26], [4.27, 0.62, 31.42], [3.55, 5.98, 50.58], [6.28, 4.22, 50.51], [2.48, 4.22, 49.63], [5.5, 5.98, 49.83], [1.41, 5.98, 49.19], [4.28, 4.22, 48.78], [5.84, 5.98, 47.74], [2.07, 4.22, 47.46], [4.61, 4.22, 46.75], [1.14, 5.98, 46.93], [3.69, 5.98, 46.25], [6.51, 4.22, 45.94], [1.5, 5.98, 44.83], [4.28, 4.23, 44.5], [0.19, 4.22, 43.88], [3.38, 5.98, 43.96], [5.87, 5.98, 43.35], [2.06, 4.23, 43.01], [3.63, 5.98, 41.89], [6.41, 4.23, 41.57], [2.32, 4.22, 40.94], [5.51, 5.98, 41.03], [1.41, 5.98, 40.41], [4.19, 4.23, 40.08], [5.76, 5.98, 38.96], [1.95, 4.23, 38.63], [4.45, 4.22, 38.01], [1.05, 5.98, 38.09], [3.54, 5.98, 37.48], [6.32, 4.23, 37.14], [1.29, 5.99, 36.02], [4.19, 4.23, 35.66], [0.03, 4.2, 35.09], [3.18, 5.98, 35.24], [5.85, 5.98, 34.37], [1.94, 4.22, 34.27], [3.55, 5.96, 33.2], [6.48, 4.14, 32.63], [2.18, 4.24, 32.22], [5.4, 6.0, 32.29], [1.5, 6.0, 31.52], [4.13, 4.38, 31.38]], "relaxed_positions_A": [[1.98, 5.87, 7.02], [4.63, 6.99, 7.68], [3.18, 4.25, 7.84], [1.87, 0.38, 8.48], [2.93, 2.34, 9.08], [5.25, 2.69, 8.98], [0.81, 4.68, 9.65], [4.32, 4.68, 9.87], [0.17, 1.18, 9.81], [5.24, 6.74, 10.47], [2.91, 7.04, 10.62], [1.85, 2.03, 11.11], [2.93, 4.99, 11.73], [4.68, 2.37, 11.96], [4.89, 5.87, 12.56], [1.6, 3.52, 12.74], [1.3, 0.0, 13.24], [6.23, 4.39, 13.56], [5.09, 0.3, 14.22], [6.14, 2.35, 14.72], [1.86, 2.65, 14.84], [3.98, 4.69, 15.5], [0.9, 4.69, 15.5], [3.4, 1.17, 15.5], [1.86, 6.74, 16.16], [6.14, 0.0, 16.28], [5.09, 2.05, 16.78], [6.23, 5.0, 17.44], [1.3, 2.35, 17.76], [1.6, 5.87, 18.27], [4.89, 3.52, 18.44], [4.6, 0.0, 18.95], [2.93, 4.39, 19.27], [1.8, 0.3, 19.93], [2.85, 2.35, 20.43], [5.15, 2.65, 20.55], [0.69, 4.69, 21.21], [4.19, 4.69, 21.21], [0.1, 1.17, 21.21], [5.15, 6.74, 21.87], [2.85, 0.0, 21.98], [1.8, 2.05, 22.49], [2.93, 5.0, 23.15], [4.6, 2.35, 23.47], [4.89, 5.87, 23.97], [1.6, 3.52, 24.14], [1.3, 7.02, 24.71], [6.23, 4.38, 24.97], [5.05, 0.29, 25.65], [6.12, 2.32, 26.13], [1.84, 2.63, 26.24], [4.01, 4.71, 26.92], [0.91, 4.7, 26.92], [3.36, 1.14, 26.94], [1.82, 6.7, 27.7], [6.1, 7.02, 27.73], [5.06, 2.01, 28.2], [6.39, 5.06, 28.95], [1.25, 2.41, 29.07], [4.88, 3.58, 29.7], [3.53, 2.49, 50.59], [6.26, 0.73, 50.52], [2.46, 0.73, 49.64], [5.48, 2.49, 49.84], [1.38, 2.49, 49.2], [4.25, 0.73, 48.79], [5.82, 2.49, 47.74], [2.05, 0.73, 47.47], [4.59, 0.73, 46.76], [1.12, 2.49, 46.94], [3.67, 2.49, 46.26], [6.48, 0.73, 45.95], [1.48, 2.49, 44.84], [4.25, 0.73, 44.51], [0.17, 0.73, 43.89], [3.35, 2.49, 43.97], [5.85, 2.49, 43.36], [2.04, 0.73, 43.02], [3.61, 2.49, 41.9], [6.38, 0.73, 41.57], [2.3, 0.73, 40.95], [5.49, 2.49, 41.03], [1.39, 2.49, 40.42], [4.17, 0.73, 40.08], [5.74, 2.49, 38.96], [1.93, 0.73, 38.63], [4.43, 0.73, 38.01], [1.03, 2.49, 38.1], [3.52, 2.49, 37.48], [6.3, 0.73, 37.14], [1.32, 2.49, 36.03], [4.14, 0.71, 35.71], [0.05, 0.74, 35.06], [3.24, 2.49, 35.19], [5.67, 2.48, 34.59], [1.97, 0.76, 34.26], [3.52, 2.52, 33.13], [6.43, 0.82, 32.75], [2.34, 0.69, 32.21], [5.33, 2.42, 32.2], [1.63, 2.45, 31.3], [4.24, 0.65, 31.41], [3.53, 6.01, 50.59], [6.26, 4.25, 50.52], [2.46, 4.25, 49.64], [5.48, 6.01, 49.84], [1.38, 6.01, 49.2], [4.25, 4.25, 48.79], [5.82, 6.01, 47.74], [2.05, 4.25, 47.47], [4.59, 4.25, 46.76], [1.12, 6.01, 46.94], [3.67, 6.01, 46.26], [6.48, 4.25, 45.95], [1.48, 6.01, 44.84], [4.25, 4.25, 44.51], [0.17, 4.25, 43.89], [3.35, 6.01, 43.97], [5.85, 6.01, 43.36], [2.04, 4.25, 43.02], [3.61, 6.01, 41.9], [6.38, 4.25, 41.57], [2.3, 4.25, 40.95], [5.49, 6.01, 41.03], [1.39, 6.01, 40.42], [4.17, 4.25, 40.08], [5.74, 6.01, 38.96], [1.93, 4.25, 38.63], [4.43, 4.25, 38.01], [1.03, 6.01, 38.1], [3.52, 6.01, 37.48], [6.3, 4.25, 37.14], [1.28, 6.02, 36.03], [4.14, 4.27, 35.7], [0.02, 4.22, 35.06], [3.17, 6.01, 35.22], [5.81, 6.01, 34.4], [1.93, 4.24, 34.26], [3.54, 6.03, 33.21], [6.4, 4.15, 32.72], [2.17, 4.28, 32.21], [5.41, 6.01, 32.25], [1.38, 6.05, 31.64], [4.06, 4.5, 31.37]], "largest_force_eV_per_A": 0.042}, "notes_on_the_results": {"warnings": ["Alone, the slab of CaIr₂P₂ has states deep in its gap, as a face that isn't fully reconstructed does. Its bare levels, the dipole and the work may therefore be far from a real surface's, and so may the line-up where the crystals hardly bond.", "The joined cell has next to no gap in r²SCAN, so the offsets depend on how the states there are filled."]}, "run_times": ["structure search with the learned potential PET-MAD and D3 (144 atoms): 354 s on 16 vCPUs (AMD EPYC).", "r²SCAN+rVV10 potentials and edges of a bulk crystal in our DFT code, 2 runs (6 to 15 atoms): 4 to 7 s each on 16 vCPUs (AMD EPYC).", "HSE06 band edges of a bulk crystal in our DFT code (15 atoms): 17 s on 60 vCPUs (AMD EPYC).", "HSE06 band edges of a bulk crystal in our DFT code (6 atoms): 6 s on 16 vCPUs (AMD EPYC).", "r²SCAN+rVV10 relaxation of a slab in our DFT code, 3 runs (60 to 144 atoms): 74 to 783 s each on 16 vCPUs (AMD EPYC, Intel Xeon).", "r²SCAN+rVV10 single point of a slab in our DFT code, 3 runs (60 to 144 atoms): 59 to 253 s each on 16 vCPUs (Intel Xeon)."]}